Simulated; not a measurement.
{"formula": "Cs2LiHg3F12", "space_group": "R-3", "property": "magnetic ground state among collinear orders", "method": {"name": "r²SCAN", "program": "dft", "known_error": "On insulators without a U in our tests, it told rightly whether a magnet has a net moment or is an antiferromagnet in 124 of 135, missed measured ordered moments by 0.4 μB on average, and gave an order to 9 of 22 that really have none. Its competing phases and elements may have used any of our builds. Put on one zero, their energies agreed within 0.13 meV per atom in nine of ten, but about one magnetic run in fifty ended in another state."}, "notes": ["The moments are spins alone, and a site's is that within a sphere whose radius is about 0.4 of its atom's shortest bond.", "A label such as F1 counts that element's sites, in the structure's order.", "The values with spin–orbit coupling rest on a further run, with no atom moved and the spins started along c. All the others leave it out."], "caution": "Some of these results are doubtful; see the notes after them.", "values": {"magnetic_order": "antiferromagnetic", "kind_of_order_is_decided_in_this_method": true, "net_moment_μB_per_formula_unit": 0.0, "site_moments_μB": {"Hg": [0.33, -0.33], "F1": [0.17, -0.17], "F2": [0.16, -0.16]}, "with_spin_orbit": {"sizes_of_spin_moments_μB": {"Hg": 0.33, "F": 0.16}}, "without_it_on_the_same_k_points": {"sizes_of_spin_moments_μB": {"Hg": 0.33, "F": 0.17}}, "list_of_orders": [{"order": "the ground state's order (spins opposed in none of the Hg–Hg pairs at 3.94 Å, all at 6.19 Å and none at 6.83 Å)", "energy_meV_per_magnetic_atom": -0.8}, {"order": "parallel spins", "energy_meV_per_magnetic_atom": 0}, {"order": "spins opposed in 2/3 of the Hg–Hg pairs at 3.94 Å, 2/3 at 6.19 Å and 2/3 at 6.83 Å", "energy_meV_per_magnetic_atom": 1.4}, {"order": "spins opposed in 2/3 of the Hg–Hg pairs at 3.94 Å, 1/3 at 6.19 Å and 1/3 at 6.83 Å", "energy_meV_per_magnetic_atom": 1.5}]}, "structure": {"cell": {"a": 7.886, "c": 17.256}, "sites": [["Cs", "6c", 0, 0, 0.3703], ["Li", "3a", 0, 0, 0], ["Hg", "9d", 0.5, 0, 0.5], ["F", "18f", 0.0015, 0.2083, 0.0695], ["F", "18f", 0.0726, 0.4952, 0.8937]], "relaxed_in": "r²SCAN", "starting_structure": "a guess, made by putting other elements into another crystal's structure, and relaxing or resizing it with learned potentials"}, "ground_state": {"method": "r²SCAN", "program": "dft", "energy_above_hull_meV_per_atom": 0}, "notes_on_the_results": {"notes": ["By their coarse meshes of k-points, the list's energies can be several meV off.", "Spins are parallel out to 3.94 Å, and opposed in all of the Hg–Hg pairs at 6.19 Å and in none at 6.83 Å. The spins form alternating (001) layers, 5.8 Å apart.", "This is the lowest state found from six collinear starts. The list's distances and energies, per Hg, are from rougher runs with fewer k-points, on the structure relaxed from parallel spins. With the full k-points, and relaxed only where that promised a gain, this state lies 0.8 meV per Hg below parallel spins. Relaxing this order promised next to no gain, so its structure is the one to which the parallel start relaxed. The list leaves out further states, from +1.7 up.", "At its size, the gap in r²SCAN is typically 20 to 40% too narrow, by our tests, and can be under half the real one."]}}